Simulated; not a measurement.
{"formula": "Fr4KF5", "space_group": "I4/m", "property": "effective masses", "method": {"name": "r²SCAN without spin–orbit coupling or phonons, as the bare bands' conductivity masses, averaged over each edge's carriers at 300 K", "program": "The DFT code and BoltzTraP2 26.3.1", "known_error": "In our tests against HSE06 with spin–orbit coupling, r²SCAN's mean masses were 8% off for the electrons of 12 semiconductors and 13% off for the holes of nine, which were mostly too light."}, "notes": ["A carrier's mass is the harmonic mean over directions.", "The distance to the next band is the least at one k-point, among the states within 0.1 eV of the edge.", "Spin–orbit coupling on its heavy atoms can change the masses markedly.", "Coordinates of k are in the reciprocal axes of the conventional cell.", "The remaining notes are on the crystal's structure and ground state.", "Nearly all the compounds of Fr from which the hull is built are copies of like elements' compounds, so a missing competing phase is likelier than usual.", "The gap of a halide in r²SCAN is typically 25 to 35% too narrow, by our tests.", "With spin–orbit coupling a gap in r²SCAN is usually too narrow, so it needn't be nearer the real one than the gap without."], "values": {"electron_mass_mₑ": 0.37, "electron_density_of_states_mass_mₑ": 0.36, "effective_density_of_conduction_states_at_300_K_per_cm3": 5.5e+18, "conduction_bottom_at": "Γ", "distance_to_the_next_conduction_band_eV": 1.88, "hole_mass_mₑ": 2.5, "hole_masses_by_direction_mₑ": {"in the ab plane": 13, "along c": 0.97}, "hole_density_of_states_mass_mₑ": 6.3, "effective_density_of_valence_states_at_300_K_per_cm3": 3.9e+20, "valence_top_at": "zone-boundary point k = (1, 0, 0)", "distance_to_the_next_valence_band_eV": 0.0}, "structure": {"cell": {"a": 9.494, "c": 6.035}, "sites": [["Fr", "8h", 0.2015, 0.4024, 0], ["K", "2a", 0, 0, 0], ["F", "2b", 0, 0, 0.5], ["F", "8h", 0.0921, 0.7298, 0]], "relaxed_in": "r²SCAN", "starting_structure": "a guess, made by putting other elements into another crystal's structure, with its cell estimated from like compounds, by learned potentials and a fit to DFT's volumes"}, "ground_state": {"method": "r²SCAN", "program": "dft", "energy_above_hull_meV_per_atom": 22, "magnetic_order": "none"}, "run_times": {"this_property": ["r²SCAN single point with band energies, 2 runs (10 atoms, 32 k-points): 20 s (bands at 40 k-points) and 22 s (bands at 31 k-points) on 4 vCPUs (Intel Xeon).", "r²SCAN single point with band energies, 4 runs (10 atoms, 32 k-points): from 24 s (bands at 206 k-points) to 42 s (bands at 320 k-points) on 16 vCPUs (Intel Xeon), summing to 2.1 min.", "BoltzTraP2, band interpolation and Boltzmann transport (10 atoms, 9 bands, 495 irreducible k-points): 13 s on 4 vCPUs (Intel Xeon).", "Together these used 38 vCPU-minutes."]}}